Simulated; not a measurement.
{"material": "I4₁/a SrZnF₄(112) on P6₃mc CdSe(11-20)", "family": "junctions of semiconductors and insulators", "design": {"substrate": "CdSe", "film": "SrZnF4", "fit": 1}, "method": "One abrupt interface between two stoichiometric slabs in vacuum, at 0 K, with the film strained to the substrate. Indices are on the axes of each space group's standard setting. Each crystal was relaxed beforehand in r²SCAN+rVV10 in VASP. The learned potential PET-MAD ranked its faces and endings, and with D3 chose the arrangement, and but for magnetic metals and some other magnets set the film's thinning and inner displacements and each slab's far face, which DFT holds as they are. r²SCAN+rVV10 in our DFT code (PAW, 480 eV, dipole correction) relaxed up to 6 Å on each side of the interface, and the same atoms of each slab alone, for up to three pairs of endings. The values are those of the pair with the highest work of separation less the cost of its two cuts, which is the potential's less what the bare slabs gain in DFT. Band edges are those of the unstrained bulk crystals in HSE06, plus any spin–orbit shift from r²SCAN in VASP, lined up by the atoms' potentials in each slab's middle, and followed to the interface along any field there.", "check_against_measurements": {"summary": "The valence offsets were compared with published measurements on 103 pairs, whatever face was measured, and the conduction offsets on 40, many of them derived from measured gaps. They were 0.91 and 0.93 eV off (root mean square). Half of the valence offsets were within 0.38 eV, but 19 missed by over 1 eV, and the worst by 3.9 eV. Sorted afterwards, those with a face that is said to be made neutral by a partly filled plane, or with a warning of a field, did no better than predicting no change, and those with a gap of over 6 eV were about 1.2 eV off. The work and the dipole are unchecked. About a fifth of the library was added after this comparison: most of its magnets, ordered alloys and semimetals, every crystal of over 24 atoms, and those with Pr, Nd or a noble gas.", "properties": {"valence offset": {"bar": "missed, with a mean error in a change of 0.92 eV, against a bar of 0.35 and 1.76 for predicting no change", "least_change_taken_as_resolved": "0.95 eV"}, "conduction offset": {"bar": "missed, with a mean error in a change of 0.70 eV, against a bar of 0.35 and 1.42 for predicting no change", "least_change_taken_as_resolved": "0.95 eV"}}}, "known_limit": "Our DFT code often warns that a k-mesh, which is shifted off Γ, lacks the crystal's symmetry. For 107 bulk crystals with that warning, the HSE06 gaps were within 0.1 eV of VASP's. Its effect on the slabs is untested.", "warnings": ["Nothing tests how far the two crystals would react in time, or whether this interface could be grown. Other faces, endings or oxygen contents can give very different values."], "caution": "Some of these results are doubtful; see the notes after them.", "substrate": {"formula": "CdSe", "space_group": "P6_3mc", "lattice_lengths_A": [4.328, 4.328, 7.049], "face": "(11-20)", "cells_in_the_ending": 1, "outer_planes_before_relaxing": "Cd₂Se₂, Cd₂Se₂ at 2.2 Å", "on_the_relaxed_bare_face": "each element's outermost atom lies at a depth of 0.0 Å for Se and 0.7 Å for Cd", "hse06_gap_eV": 1.46, "r2scan_rvv10_gap_without_spin_orbit_coupling_eV": 1.08, "spin_orbit_coupling_included": true, "bare_ionisation_energy_eV": 6.15, "bare_electron_affinity_eV": 4.69}, "film": {"formula": "SrZnF4", "space_group": "I4_1/a", "lattice_lengths_A": [5.427, 5.427, 11.55], "face": "(112)", "cells_in_the_ending": 1, "outer_planes_before_relaxing": "F, F₂ at 0.5 Å, Sr₂Zn₂F at 1.2 Å, F at 1.6 Å", "on_the_relaxed_bare_face": "each element's outermost atom lies at a depth of 0.0 Å for F, 0.8 Å for Sr and 0.8 Å for Zn", "note": "The lattice lengths are the unstrained crystal's, and the bare levels the strained film's.", "hse06_gap_eV": 7.66, "r2scan_rvv10_gap_without_spin_orbit_coupling_eV": 5.89, "spin_orbit_coupling_included": true, "bare_ionisation_energy_eV": 9.85, "bare_electron_affinity_eV": 2.2}, "fit": "1 cell of SrZnF₄(112) on 1 of CdSe(11-20), with [11-1] along [0001], in 52.8 Å² and 116 atoms; the film is strained by +1.7% and −2.3% in the plane and +0.6% along its normal", "values": {"valence_offset_eV": -3.52, "conduction_offset_eV": 2.68, "work_of_separation_J_per_m2": 0.61, "shortest_distance_across_A": 2.28, "interface_dipole_eV": 0.19, "alignment": "straddling (type I), with the lower conduction edge in CdSe and the higher valence edge in CdSe"}, "standard_errors": {}, "definitions": {"valence_offset_eV": "The film's valence edge less the substrate's.", "conduction_offset_eV": "The film's conduction edge less the substrate's.", "work_of_separation_J_per_m2": "The energy to part the interface into two relaxed slabs, with the film still strained.", "shortest_distance_across_A": "The shortest distance between an atom of the substrate and one of the film.", "interface_dipole_eV": "How far joining raises the film's levels against the substrate's, from where a common vacuum level puts them."}, "search": ["the learned potential PET-MAD, with D3's dispersion, relaxed 32 placings, and has a work of separation of 0.63 J/m² for this one", "CdSe ends, before relaxing and in one cell of its face, in Cd₂Se₂, Cd₂Se₂ at 2.2 Å", "SrZnF₄ ends, before relaxing and in one cell of its face, in F, F₂ at 0.5 Å, Sr₂Zn₂F at 1.2 Å, F at 1.6 Å"], "other_endings": [], "bonding": "shortest distance across 2.28 Å (F–Cd, the film's atom first); contacts within 1.17 times their covalent radii and 0.7 Å of both atoms' shortest: F–Cd 3.8 per nm² at 2.28–2.32 Å, Zn–Se 1.9 per nm² at 2.42 Å, Sr–Se 1.9 per nm² at 3.43 Å", "structure": {"cell_A": [[7.049, 0.0, 0.0], [0.0, 7.497, 0.0], [0.0, 0.0, 56.0]], "symbols": "Cd Cd Se Se Cd Cd Se Se Cd Cd Se Se Cd Cd Se Se Cd Cd Se Se Cd Cd Se Se Cd Cd Se Se Cd Cd Se Se Cd Cd Se Se Cd Cd Se Se Cd Cd Se Se F F F F Sr Sr Zn Zn F F F F F F F F Sr Sr Zn Zn F F F F F F F F Sr Sr Zn Zn F F F F F F F F Sr Sr Zn Zn F F F F F F F F Sr Sr Zn Zn F F F F F F F F Sr Sr Zn Zn F F F F", "substrate_atoms": 44, "positions_from_the_learned_potential_A": [[6.67, 4.56, 7.96], [3.14, 2.93, 7.96], [4.26, 5.13, 7.26], [0.74, 2.36, 7.26], [7.03, 1.24, 9.5], [3.5, 6.25, 9.5], [4.35, 1.27, 9.6], [0.82, 6.22, 9.6], [7.02, 4.98, 11.78], [3.49, 2.51, 11.78], [4.36, 5.01, 11.71], [0.84, 2.48, 11.71], [7.05, 1.25, 13.9], [3.52, 6.25, 13.9], [4.39, 1.25, 13.9], [0.87, 6.25, 13.9], [7.05, 5.0, 16.06], [3.52, 2.5, 16.06], [4.39, 5.0, 16.06], [0.87, 2.5, 16.06], [7.05, 1.25, 18.23], [3.52, 6.25, 18.23], [4.39, 1.25, 18.23], [0.87, 6.25, 18.23], [7.05, 5.0, 20.39], [3.52, 2.5, 20.39], [4.39, 5.0, 20.39], [0.87, 2.5, 20.39], [7.05, 1.25, 22.56], [3.52, 6.25, 22.56], [4.39, 1.25, 22.56], [0.87, 6.25, 22.56], [7.04, 4.97, 24.7], [3.49, 2.51, 24.69], [4.38, 4.99, 24.69], [0.84, 2.46, 24.76], [0.03, 1.16, 26.96], [3.46, 6.26, 26.8], [4.42, 1.25, 26.83], [0.8, 6.16, 26.89], [6.69, 4.92, 28.95], [3.46, 2.8, 28.67], [4.12, 5.26, 29.1], [0.89, 2.53, 29.06], [2.01, 1.38, 48.74], [5.13, 6.86, 48.66], [2.74, 4.79, 48.65], [5.51, 3.71, 48.22], [0.93, 3.48, 47.82], [4.41, 1.49, 47.86], [1.12, 7.49, 47.6], [4.39, 5.31, 47.87], [6.81, 1.31, 47.39], [2.91, 7.24, 46.92], [0.41, 5.78, 47.1], [2.98, 2.98, 46.52], [4.61, 5.42, 45.92], [0.27, 3.2, 45.48], [4.92, 1.32, 45.4], [0.75, 0.13, 44.98], [3.24, 7.19, 44.56], [6.77, 5.39, 44.67], [3.35, 3.49, 44.71], [6.64, 1.64, 44.6], [2.17, 5.0, 44.39], [5.04, 3.77, 43.82], [2.62, 1.95, 43.77], [5.36, 6.95, 43.35], [6.83, 1.89, 42.68], [2.52, 6.88, 42.26], [0.1, 5.07, 42.21], [2.94, 3.83, 41.66], [5.4, 3.48, 41.39], [1.9, 1.61, 41.42], [5.49, 7.24, 41.45], [1.81, 5.35, 41.36], [4.36, 1.26, 41.16], [0.15, 0.02, 40.61], [4.78, 5.7, 40.56], [0.47, 3.2, 40.14], [1.94, 5.64, 39.47], [4.68, 3.14, 39.04], [2.26, 1.32, 38.99], [5.1, 0.08, 38.45], [0.51, 7.23, 38.18], [4.06, 5.36, 38.21], [0.6, 3.49, 38.24], [3.96, 1.6, 38.15], [6.52, 5.01, 37.94], [2.31, 3.77, 37.4], [6.93, 1.95, 37.34], [2.63, 6.95, 36.92], [4.1, 1.89, 36.25], [6.74, 6.96, 35.9], [4.44, 5.12, 35.74], [0.22, 3.85, 35.13], [2.69, 3.54, 34.93], [6.26, 1.63, 34.95], [2.85, 7.37, 35.09], [6.17, 5.4, 34.97], [1.65, 1.34, 34.75], [4.39, 0.23, 34.04], [2.0, 5.83, 34.29], [4.79, 3.16, 33.7], [6.37, 6.04, 33.18], [2.04, 3.24, 32.42], [6.7, 1.37, 32.45], [2.39, 0.33, 31.62], [4.91, 7.4, 31.66], [1.37, 5.61, 31.98], [4.8, 3.68, 31.85], [1.18, 1.84, 31.38], [3.82, 5.3, 32.18], [6.58, 4.09, 31.28], [4.39, 2.18, 30.7], [6.94, 6.68, 30.36]], "relaxed_positions_A": [[6.67, 4.56, 7.96], [3.14, 2.93, 7.96], [4.26, 5.13, 7.26], [0.74, 2.36, 7.26], [7.03, 1.24, 9.5], [3.5, 6.25, 9.5], [4.35, 1.27, 9.6], [0.82, 6.22, 9.6], [7.02, 4.98, 11.78], [3.49, 2.51, 11.78], [4.36, 5.01, 11.71], [0.84, 2.48, 11.71], [7.05, 1.25, 13.9], [3.52, 6.25, 13.9], [4.39, 1.25, 13.9], [0.87, 6.25, 13.9], [7.05, 5.0, 16.06], [3.52, 2.5, 16.06], [4.39, 5.0, 16.06], [0.87, 2.5, 16.06], [7.05, 1.25, 18.23], [3.52, 6.25, 18.23], [4.39, 1.25, 18.23], [0.87, 6.25, 18.23], [7.05, 5.0, 20.39], [3.52, 2.5, 20.39], [4.39, 5.0, 20.39], [0.87, 2.5, 20.39], [7.05, 1.25, 22.56], [3.52, 6.25, 22.56], [4.39, 1.25, 22.56], [0.87, 6.25, 22.56], [7.03, 4.97, 24.69], [3.49, 2.51, 24.69], [4.38, 4.99, 24.7], [0.84, 2.46, 24.76], [0.02, 1.14, 26.94], [3.45, 6.27, 26.81], [4.41, 1.25, 26.84], [0.8, 6.15, 26.9], [6.69, 4.9, 28.96], [3.43, 2.79, 28.67], [4.11, 5.24, 29.11], [0.86, 2.49, 29.07], [2.03, 1.39, 48.72], [5.15, 6.86, 48.63], [2.76, 4.79, 48.63], [5.52, 3.71, 48.2], [0.95, 3.49, 47.8], [4.43, 1.5, 47.83], [1.14, 7.5, 47.58], [4.41, 5.32, 47.85], [6.82, 1.32, 47.37], [2.93, 7.25, 46.9], [0.43, 5.79, 47.08], [3.0, 2.98, 46.49], [4.63, 5.42, 45.9], [0.29, 3.21, 45.46], [4.94, 1.33, 45.37], [0.77, 0.14, 44.96], [3.26, 7.2, 44.54], [6.79, 5.4, 44.65], [3.37, 3.5, 44.69], [6.65, 1.65, 44.58], [2.19, 5.01, 44.36], [5.06, 3.78, 43.8], [2.64, 1.96, 43.75], [5.38, 6.96, 43.33], [6.85, 1.9, 42.66], [2.54, 6.89, 42.24], [0.12, 5.08, 42.19], [2.96, 3.84, 41.64], [5.41, 3.49, 41.37], [1.92, 1.62, 41.4], [5.51, 7.25, 41.43], [1.82, 5.35, 41.34], [4.38, 1.27, 41.14], [0.17, 0.03, 40.59], [4.79, 5.71, 40.54], [0.49, 3.21, 40.11], [1.96, 5.65, 39.44], [4.7, 3.14, 39.02], [2.28, 1.33, 38.97], [5.12, 0.09, 38.43], [0.52, 7.24, 38.16], [4.08, 5.37, 38.19], [0.62, 3.5, 38.22], [3.98, 1.6, 38.13], [6.54, 5.02, 37.92], [2.33, 3.78, 37.37], [6.95, 1.96, 37.32], [2.65, 6.96, 36.9], [4.12, 1.9, 36.23], [6.74, 6.96, 35.9], [4.45, 5.12, 35.74], [0.22, 3.84, 35.12], [2.7, 3.54, 34.91], [6.27, 1.62, 34.92], [2.86, 7.37, 35.06], [6.18, 5.39, 34.96], [1.66, 1.35, 34.74], [4.4, 0.24, 34.02], [1.98, 5.83, 34.29], [4.81, 3.17, 33.69], [6.38, 6.06, 33.18], [2.06, 3.25, 32.43], [6.72, 1.37, 32.45], [2.4, 0.33, 31.64], [4.92, 7.42, 31.64], [1.38, 5.62, 31.97], [4.79, 3.7, 31.84], [1.2, 1.85, 31.39], [3.82, 5.31, 32.2], [6.58, 4.11, 31.29], [4.37, 2.19, 30.71], [6.95, 6.69, 30.36]], "largest_force_eV_per_A": 0.076}, "notes_on_the_results": {"warnings": ["The slab of SrZnF₄ carries a field, by which its levels are put 0.15 eV lower at the interface than in its middle. The values are less sure for that."]}, "run_times": ["structure search with the learned potential PET-MAD and D3 (116 atoms): 400 s on 16 vCPUs (AMD EPYC).", "r²SCAN+rVV10 potentials and edges of a bulk crystal in our DFT code, 2 runs (4 to 12 atoms): 6 to 11 s each on 16 vCPUs (AMD EPYC, Intel Xeon).", "HSE06 band edges of a bulk crystal in our DFT code, 2 runs (4 to 12 atoms): 19 to 26 s each on 16 vCPUs (AMD EPYC, Intel Xeon).", "r²SCAN+rVV10 relaxation of a slab in our DFT code, 3 runs (44 to 116 atoms): 33 to 171 s each on 16 vCPUs (AMD EPYC, Intel Xeon).", "r²SCAN+rVV10 single point of a slab in our DFT code, 3 runs (44 to 116 atoms): 49 to 200 s each on 16 vCPUs (AMD EPYC, Intel Xeon)."]}